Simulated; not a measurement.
{"material": "P-3m1 Pr₂O₂Se(01-11) on Fdd2 Ba₃P₄(010)", "family": "junctions of semiconductors and insulators", "design": {"substrate": "Ba3P4", "film": "Pr2O2Se", "fit": 1}, "method": "One abrupt interface between two stoichiometric slabs in vacuum, at 0 K, with the film strained to the substrate. Indices are on the axes of each space group's standard setting. Each crystal was relaxed beforehand in r²SCAN+rVV10 in VASP. The learned potential PET-MAD ranked its faces and endings, and with D3 chose the arrangement, and but for magnetic metals and some other magnets set the film's thinning and inner displacements and each slab's far face, which DFT holds as they are. r²SCAN+rVV10 in our DFT code (PAW, 480 eV, dipole correction) relaxed up to 6 Å on each side of the interface, and the same atoms of each slab alone, for up to three pairs of endings. The values are those of the pair with the highest work of separation less the cost of its two cuts, which is the potential's less what the bare slabs gain in DFT. Band edges are those of the unstrained bulk crystals in HSE06, plus any spin–orbit shift from r²SCAN in VASP, lined up by the atoms' potentials in each slab's middle, and followed to the interface along any field there.", "check_against_measurements": {"summary": "The valence offsets were compared with published measurements on 103 pairs, whatever face was measured, and the conduction offsets on 40, many of them derived from measured gaps. They were 0.91 and 0.93 eV off (root mean square). Half of the valence offsets were within 0.38 eV, but 19 missed by over 1 eV, and the worst by 3.9 eV. Sorted afterwards, those with a face that is said to be made neutral by a partly filled plane, or with a warning of a field, did no better than predicting no change, and those with a gap of over 6 eV were about 1.2 eV off. The work and the dipole are unchecked. About a fifth of the library was added after this comparison: most of its magnets, ordered alloys and semimetals, every crystal of over 24 atoms, and those with Pr, Nd or a noble gas.", "properties": {"valence offset": {"bar": "missed, with a mean error in a change of 0.92 eV, against a bar of 0.35 and 1.76 for predicting no change", "least_change_taken_as_resolved": "0.95 eV"}, "conduction offset": {"bar": "missed, with a mean error in a change of 0.70 eV, against a bar of 0.35 and 1.42 for predicting no change", "least_change_taken_as_resolved": "0.95 eV"}}}, "known_limit": "Our DFT code often warns that a k-mesh, which is shifted off Γ, lacks the crystal's symmetry. For 107 bulk crystals with that warning, the HSE06 gaps were within 0.1 eV of VASP's. Its effect on the slabs is untested.", "warnings": ["The 4f electrons of Pr are held in the core, as for a trivalent atom, by pslibrary's PAW files with an added f projector that was set by agreement with VASP.", "In real Pr₂O₂Se, 4f levels can lie inside this gap, which may then be narrower, and neither code has them.", "Nothing tests how far the two crystals would react in time, or whether this interface could be grown. Other faces, endings or oxygen contents can give very different values."], "caution": "Some of these results are doubtful; see the notes after them.", "substrate": {"formula": "Ba3P4", "space_group": "Fdd2", "lattice_lengths_A": [14.824, 18.217, 6.184], "face": "(010)", "cells_in_the_ending": 1, "outer_planes_before_relaxing": "BaP, BaP₂ at 1.5 Å, BaP at 2.9 Å", "on_the_relaxed_bare_face": "each element's outermost atom lies at a depth of 0.0 Å for Ba and 0.1 Å for P", "hse06_gap_eV": 1.07, "r2scan_rvv10_gap_without_spin_orbit_coupling_eV": 0.64, "spin_orbit_coupling_included": true, "bare_ionisation_energy_eV": 3.34, "bare_electron_affinity_eV": 2.27}, "film": {"formula": "Pr2O2Se", "space_group": "P-3m1", "lattice_lengths_A": [4.028, 4.028, 7.082], "face": "(01-11)", "cells_in_the_ending": 1, "outer_planes_before_relaxing": "O, Pr₂Se at 0.9 Å, O at 1.8 Å", "on_the_relaxed_bare_face": "each element's outermost atom lies at a depth of 0.0 Å for O, 0.6 Å for Se and 0.6 Å for Pr", "note": "The lattice lengths are the unstrained crystal's, and the bare levels the strained film's.", "hse06_gap_eV": 3.0, "r2scan_rvv10_gap_without_spin_orbit_coupling_eV": 2.47, "spin_orbit_coupling_included": true, "bare_ionisation_energy_eV": 5.3, "bare_electron_affinity_eV": 2.3}, "fit": "3 cells of Pr₂O₂Se(01-11) on 2 of Ba₃P₄(010), with [11-2-3] along [101], in 91.7 Å² and 160 atoms; the film is strained by −0.5% and −3.5% in the plane and +1.5% along its normal", "values": {"valence_offset_eV": -1.08, "conduction_offset_eV": 0.85, "work_of_separation_J_per_m2": 0.59, "shortest_distance_across_A": 2.47, "interface_dipole_eV": 0.88, "alignment": "straddling (type I), with the lower conduction edge in Ba₃P₄ and the higher valence edge in Ba₃P₄"}, "standard_errors": {}, "definitions": {"valence_offset_eV": "The film's valence edge less the substrate's.", "conduction_offset_eV": "The film's conduction edge less the substrate's.", "work_of_separation_J_per_m2": "The energy to part the interface into two relaxed slabs, with the film still strained.", "shortest_distance_across_A": "The shortest distance between an atom of the substrate and one of the film.", "interface_dipole_eV": "How far joining raises the film's levels against the substrate's, from where a common vacuum level puts them."}, "search": ["the learned potential PET-MAD, with D3's dispersion, relaxed 32 placings, and has a work of separation of 0.66 J/m² for this one", "Ba₃P₄ ends, before relaxing and in one cell of its face, in BaP, BaP₂ at 1.5 Å, BaP at 2.9 Å", "Pr₂O₂Se ends, before relaxing and in one cell of its face, in O, Pr₂Se at 0.9 Å, O at 1.8 Å", "the potential has no spin, and was given La in place of Pr"], "other_endings": [], "bonding": "shortest distance across 2.47 Å (O–Ba, the film's atom first); contacts within 1.17 times their covalent radii and 0.7 Å of both atoms' shortest: O–Ba 2.2 per nm² at 2.47–2.73 Å, Pr–P 3.3 per nm² at 3.09–3.42 Å, Se–Ba 3.3 per nm² at 3.23–3.66 Å, Pr–Ba 1.1 per nm² at 3.68 Å", "structure": {"cell_A": [[3.092, 7.412, 0.0], [-9.276, 7.412, 0.0], [0.0, 0.0, 53.76]], "symbols": "Ba P P Ba P P Ba Ba P P Ba P P Ba Ba P P Ba P P Ba Ba P P Ba P P Ba Ba P P Ba P P Ba Ba P P Ba P P Ba Ba P P Ba P P Ba Ba P P Ba P P Ba Ba P P Ba P P Ba Ba P P Ba P P Ba O Pr Se Pr O O Pr Se Pr O O Pr Se Pr O O Pr Se Pr O O Pr Se Pr O O Pr Se Pr O O Pr Se Pr O O Pr Se Pr O O Pr Se Pr O O Pr Se Pr O O Pr Se Pr O O Pr Se Pr O O Pr Se Pr O O Pr Se Pr O O Pr Se Pr O O Pr Se Pr O O Pr Se Pr O O Pr Se Pr O", "substrate_atoms": 70, "positions_from_the_learned_potential_A": [[-7.52, 11.29, 6.61], [-1.36, 5.07, 6.68], [-0.04, 6.25, 8.01], [-6.14, 14.69, 8.24], [-6.21, 8.54, 7.96], [-7.56, 9.7, 9.35], [-1.42, 3.57, 9.56], [0.05, 7.35, 11.11], [-6.05, 13.37, 11.21], [-1.58, 4.86, 12.56], [-7.73, 11.12, 12.62], [-4.68, 9.96, 12.68], [-6.05, 8.85, 14.01], [-9.22, 7.49, 14.1], [-1.49, 3.78, 15.7], [1.68, 5.14, 15.78], [-6.22, 13.67, 17.12], [-6.18, 7.41, 17.17], [-0.04, 1.15, 17.23], [-4.51, 9.68, 18.57], [-7.68, 11.04, 18.65], [-3.04, 7.33, 20.25], [0.13, 5.98, 20.33], [1.51, 4.86, 21.67], [-1.54, 3.71, 21.73], [-7.77, 9.96, 21.78], [0.13, 1.45, 23.11], [-6.12, 7.5, 23.22], [-7.68, 11.18, 24.75], [-1.44, 5.23, 24.82], [-0.02, 6.24, 26.22], [-6.24, 14.56, 26.7], [-6.3, 8.42, 26.26], [-7.6, 9.62, 27.58], [-1.28, 3.62, 27.51], [-4.43, 3.88, 6.61], [-4.45, 12.48, 6.68], [-6.22, 6.25, 8.01], [-3.05, 7.27, 8.24], [-0.02, 8.54, 7.96], [-1.38, 9.7, 9.35], [-4.51, 10.98, 9.56], [-6.13, 7.35, 11.11], [-2.96, 5.96, 11.21], [-4.68, 12.27, 12.56], [-4.63, 3.71, 12.62], [-1.58, 2.55, 12.68], [0.13, 8.85, 14.01], [-3.04, 7.49, 14.1], [-4.58, 11.2, 15.7], [-4.51, 5.14, 15.78], [-3.13, 6.26, 17.12], [0.0, 7.41, 17.17], [-3.13, 8.57, 17.23], [-1.42, 2.27, 18.57], [-1.49, 11.04, 18.65], [-6.13, 14.75, 20.25], [-6.05, 5.98, 20.33], [-4.68, 4.86, 21.67], [-4.63, 11.12, 21.73], [-1.58, 9.96, 21.78], [-2.94, 8.87, 23.17], [0.11, 7.52, 23.21], [-4.52, 3.78, 24.79], [-4.53, 12.58, 24.78], [-6.25, 6.18, 26.25], [-3.08, 7.31, 26.48], [0.01, 8.49, 26.31], [-1.17, 9.59, 27.84], [-4.37, 10.7, 27.25], [-4.72, 13.57, 47.15], [-8.7, 8.25, 46.56], [0.44, 3.98, 46.64], [-5.96, 11.95, 46.14], [2.41, 6.59, 45.33], [-8.42, 8.69, 44.17], [-6.22, 8.29, 43.36], [-6.41, 11.34, 43.18], [2.7, 7.0, 43.02], [-7.47, 6.62, 42.23], [-5.96, 8.69, 40.94], [-6.85, 10.75, 40.14], [2.24, 6.4, 39.99], [-7.22, 7.0, 39.85], [-8.11, 9.06, 39.05], [-6.6, 11.13, 37.76], [1.78, 5.78, 36.96], [-7.67, 6.37, 36.82], [-7.86, 9.44, 36.67], [0.52, 4.09, 35.87], [2.04, 6.15, 34.56], [-5.03, 13.2, 33.76], [-8.34, 8.82, 33.57], [0.77, 4.44, 33.49], [-6.32, 11.51, 32.63], [-4.8, 13.58, 31.36], [-8.68, 8.23, 30.46], [0.19, 3.89, 30.37], [-6.13, 11.9, 30.32], [2.45, 6.57, 29.3], [-1.63, 11.1, 47.15], [-5.61, 5.78, 46.56], [-5.75, 8.92, 46.64], [-2.87, 9.48, 46.14], [-3.78, 11.53, 45.33], [-5.32, 6.22, 44.17], [-3.13, 5.82, 43.36], [-3.31, 8.87, 43.18], [-3.49, 11.95, 43.02], [-4.38, 4.15, 42.23], [-2.86, 6.22, 40.94], [-3.76, 8.28, 40.14], [-3.94, 11.34, 39.99], [-4.13, 4.53, 39.85], [-5.02, 6.59, 39.05], [-3.5, 8.66, 37.76], [-4.4, 10.72, 36.96], [-4.58, 3.9, 36.82], [-4.77, 6.97, 36.67], [-5.66, 9.03, 35.87], [-4.18, 11.14, 34.58], [-1.99, 10.72, 33.83], [-5.18, 6.37, 33.54], [-5.46, 9.42, 33.5], [-3.3, 9.05, 32.79], [-1.8, 11.24, 31.46], [-5.72, 5.74, 30.5], [-5.78, 8.79, 30.42], [-2.96, 9.37, 30.45], [-3.94, 11.47, 29.58], [1.46, 8.63, 47.15], [-2.52, 3.31, 46.56], [-2.65, 6.45, 46.64], [0.23, 7.01, 46.14], [-0.69, 9.06, 45.33], [-2.23, 3.75, 44.17], [-0.04, 3.35, 43.36], [-0.22, 6.4, 43.18], [-0.4, 9.48, 43.02], [-1.29, 1.68, 42.23], [0.23, 3.75, 40.94], [-0.67, 5.81, 40.14], [-0.85, 8.87, 39.99], [-1.04, 2.06, 39.85], [-1.93, 4.12, 39.05], [-0.41, 6.19, 37.76], [-1.31, 8.25, 36.96], [-1.49, 1.43, 36.82], [-1.68, 4.5, 36.67], [-2.57, 6.56, 35.87], [-1.03, 8.6, 34.56], [1.14, 8.19, 33.69], [-2.16, 3.89, 33.63], [-2.24, 7.01, 33.39], [-0.05, 6.43, 32.6], [1.6, 8.54, 31.29], [-2.74, 3.12, 30.87], [-2.83, 6.06, 29.55], [0.15, 6.94, 30.2], [-1.0, 8.63, 31.23]], "relaxed_positions_A": [[-7.52, 11.29, 6.61], [-1.36, 5.07, 6.68], [-0.04, 6.25, 8.01], [-6.14, 14.69, 8.24], [-6.21, 8.54, 7.96], [-7.56, 9.7, 9.35], [-1.42, 3.57, 9.56], [0.05, 7.35, 11.11], [-6.05, 13.37, 11.21], [-1.58, 4.86, 12.56], [-7.73, 11.12, 12.62], [-4.68, 9.96, 12.68], [-6.05, 8.85, 14.01], [-9.22, 7.49, 14.1], [-1.49, 3.78, 15.7], [1.68, 5.14, 15.78], [-6.22, 13.67, 17.12], [-6.18, 7.41, 17.17], [-0.04, 1.15, 17.23], [-4.51, 9.68, 18.57], [-7.68, 11.04, 18.65], [-3.04, 7.33, 20.25], [0.13, 5.98, 20.33], [1.51, 4.86, 21.67], [-1.54, 3.71, 21.73], [-7.77, 9.96, 21.78], [0.1, 1.43, 23.09], [-6.15, 7.48, 23.22], [-7.68, 11.11, 24.76], [-1.44, 5.21, 24.86], [0.0, 6.23, 26.23], [-6.24, 14.53, 26.68], [-6.3, 8.41, 26.28], [-7.66, 9.58, 27.59], [-1.26, 3.6, 27.52], [-4.43, 3.88, 6.61], [-4.45, 12.48, 6.68], [-6.22, 6.25, 8.01], [-3.05, 7.27, 8.24], [-0.02, 8.54, 7.96], [-1.38, 9.7, 9.35], [-4.51, 10.98, 9.56], [-6.13, 7.35, 11.11], [-2.96, 5.96, 11.21], [-4.68, 12.27, 12.56], [-4.63, 3.71, 12.62], [-1.58, 2.55, 12.68], [0.13, 8.85, 14.01], [-3.04, 7.49, 14.1], [-4.58, 11.2, 15.7], [-4.51, 5.14, 15.78], [-3.13, 6.26, 17.12], [0.0, 7.41, 17.17], [-3.13, 8.57, 17.23], [-1.42, 2.27, 18.57], [-1.49, 11.04, 18.65], [-6.13, 14.75, 20.25], [-6.05, 5.98, 20.33], [-4.68, 4.86, 21.67], [-4.63, 11.12, 21.73], [-1.58, 9.96, 21.78], [-2.96, 8.85, 23.15], [0.1, 7.51, 23.21], [-4.53, 3.76, 24.79], [-4.51, 12.54, 24.81], [-6.23, 6.18, 26.27], [-3.06, 7.32, 26.47], [-0.0, 8.49, 26.34], [-1.12, 9.58, 27.95], [-4.38, 10.68, 27.28], [-4.74, 13.57, 47.07], [-8.72, 8.25, 46.48], [0.42, 3.97, 46.57], [-5.97, 11.95, 46.06], [2.39, 6.59, 45.26], [-8.43, 8.69, 44.1], [-6.24, 8.28, 43.29], [-6.42, 11.34, 43.1], [2.68, 7.0, 42.94], [-7.49, 6.62, 42.15], [-5.97, 8.69, 40.87], [-6.86, 10.75, 40.06], [2.23, 6.4, 39.92], [-7.23, 6.99, 39.77], [-8.13, 9.06, 38.97], [-6.61, 11.13, 37.69], [1.77, 5.78, 36.88], [-7.69, 6.37, 36.74], [-7.87, 9.44, 36.6], [0.51, 4.09, 35.8], [2.03, 6.17, 34.52], [-5.04, 13.21, 33.72], [-8.35, 8.83, 33.54], [0.78, 4.45, 33.45], [-6.32, 11.53, 32.61], [-4.79, 13.61, 31.35], [-8.65, 8.24, 30.43], [0.21, 3.92, 30.38], [-6.11, 11.93, 30.32], [2.44, 6.58, 29.3], [-1.64, 11.1, 47.07], [-5.62, 5.78, 46.48], [-5.76, 8.91, 46.57], [-2.88, 9.48, 46.06], [-3.79, 11.53, 45.26], [-5.34, 6.21, 44.1], [-3.15, 5.81, 43.29], [-3.33, 8.87, 43.1], [-3.5, 11.94, 42.94], [-4.39, 4.14, 42.15], [-2.88, 6.22, 40.87], [-3.77, 8.28, 40.06], [-3.95, 11.34, 39.92], [-4.14, 4.52, 39.77], [-5.04, 6.59, 38.97], [-3.52, 8.66, 37.69], [-4.41, 10.72, 36.88], [-4.59, 3.9, 36.74], [-4.78, 6.96, 36.6], [-5.68, 9.03, 35.8], [-4.18, 11.14, 34.54], [-1.99, 10.7, 33.76], [-5.19, 6.36, 33.51], [-5.47, 9.43, 33.45], [-3.32, 9.04, 32.75], [-1.8, 11.26, 31.43], [-5.71, 5.76, 30.51], [-5.74, 8.81, 30.38], [-2.92, 9.39, 30.45], [-3.93, 11.49, 29.57], [1.45, 8.63, 47.07], [-2.53, 3.3, 46.48], [-2.67, 6.44, 46.57], [0.21, 7.01, 46.06], [-0.7, 9.06, 45.26], [-2.24, 3.74, 44.1], [-0.05, 3.34, 43.29], [-0.24, 6.4, 43.1], [-0.41, 9.47, 42.94], [-1.3, 1.67, 42.15], [0.22, 3.75, 40.87], [-0.68, 5.81, 40.06], [-0.86, 8.87, 39.92], [-1.05, 2.05, 39.77], [-1.94, 4.12, 38.97], [-0.42, 6.19, 37.69], [-1.32, 8.25, 36.88], [-1.5, 1.43, 36.74], [-1.69, 4.49, 36.6], [-2.58, 6.56, 35.8], [-1.04, 8.62, 34.54], [1.11, 8.2, 33.62], [-2.16, 3.91, 33.6], [-2.24, 7.04, 33.34], [-0.06, 6.42, 32.57], [1.61, 8.57, 31.25], [-2.72, 3.15, 30.87], [-2.8, 6.15, 29.64], [0.16, 6.97, 30.24], [-0.96, 8.68, 31.43]], "largest_force_eV_per_A": 0.039}, "notes_on_the_results": {"warnings": ["The joined cell has rearranged, moving an atom of O in Pr₂O₂Se by 2.0 Å, and another search could end elsewhere."]}, "run_times": ["structure search with the learned potential PET-MAD and D3 (160 atoms): 372 s on 16 vCPUs (AMD EPYC).", "r²SCAN+rVV10 potentials and edges of a bulk crystal in our DFT code, 2 runs (5 to 14 atoms): 7 to 18 s each on 16 vCPUs (AMD EPYC, Intel Xeon).", "HSE06 band edges of a bulk crystal in our DFT code (14 atoms): 19 s on 16 vCPUs (AMD EPYC).", "HSE06 band edges of a bulk crystal in our DFT code (5 atoms): 22 s on 16 vCPUs (AMD EPYC).", "r²SCAN+rVV10 relaxation of a slab in our DFT code, 3 runs (70 to 160 atoms): 104 to 695 s each on 16 vCPUs (AMD EPYC, Intel Xeon).", "r²SCAN+rVV10 single point of a slab in our DFT code, 3 runs (70 to 160 atoms): 29 to 230 s each on 16 vCPUs (AMD EPYC)."]}